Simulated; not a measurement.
{"material": "P-6m2 NbN(10-11) on P2₁/c As₂S₃(010)", "family": "metals on semiconductors and insulators", "design": {"substrate": "As2S3", "film": "NbN P-6m2", "fit": 1}, "method": "One abrupt interface between two stoichiometric slabs in vacuum, at 0 K, with the film strained to the substrate. Indices are on the axes of each space group's standard setting. Each crystal was relaxed beforehand in r²SCAN+rVV10 in VASP. The learned potential PET-MAD ranked its faces and endings, and with D3 chose the arrangement, and but for magnetic metals and some other magnets set the film's thinning and inner displacements and each slab's far face, which DFT holds as they are. r²SCAN+rVV10 in our DFT code (PAW, 480 eV, dipole correction) relaxed up to 6 Å on each side of the interface, and the same atoms of each slab alone, for up to three pairs of endings. The values are those of the pair with the highest work of separation less the cost of its two cuts, which is the potential's less what the bare slabs gain in DFT. Band edges are those of the unstrained bulk crystals in HSE06, plus any spin–orbit shift from r²SCAN in VASP, lined up by the atoms' potentials in each slab's middle, and followed to the interface along any field there.", "check_against_measurements": {"summary": "The barriers were compared with published measurements on 249 pairs, whatever face was measured and with a pair's two barriers related by its measured gap, and were 0.45 eV off for electrons and 0.53 for holes (root mean square), with the largest misses on wide gaps. Their differences between two substrates under one metal beat predicting none, though for electrons only narrowly without the gaps of over 5 eV, but those between two metals on one substrate didn't: they were 0.44 eV off against 0.38, though 70% of those measured at 0.2 eV or more had the right sign. The works were compared with those of 62 pairs, mostly from liquid drops on ceramics or glass and then raised by 28% (the median by which the solid metals' calculated surface energies exceed their liquids' measured surface tensions), and were 0.76 J/m² too high on average, most of all on nitrides, SiC and diamond, and their differences were worse than predicting none (1.04 against 0.54 J/m²). The dipole is unchecked. Where two metals' barriers were calculated to differ by 0.65 eV or more, the measured difference was typically a third of that, so a ranking of metals is the calculation's, and may not hold in real contacts. The 25 electron barriers that were calculated at 0.6 eV or less, with 1.5 eV or more for holes, were 0.5 eV too low on average. About a fifth of the library was added after this comparison: most of its magnets, ordered alloys and semimetals, every crystal of over 24 atoms, and those with Pr, Nd or a noble gas. Eleven electron barriers with those metals, seven of them Cr's, were then 0.77 eV off, or 0.43 without Cr on BN, which was 2.2 eV too low. Three more were stopped unfinished.", "properties": {"electron barrier": {"bar": "missed, with an error in a change of substrate of 0.63 eV, against a bar of 0.40 and 1.31 for predicting no change", "least_change_taken_as_resolved": "0.65 eV"}, "hole barrier": {"bar": "missed, with an error in a change of substrate of 0.80 eV, against a bar of 0.40 and 1.71 for predicting no change", "least_change_taken_as_resolved": "0.8 eV"}}, "failed": {"a barrier's change between two metals on one substrate": "an error of 0.44 eV, against a bar of 0.40 and 0.38 for predicting no change", "work of separation": "an error in a change of 1.04 J/m², against a bar of 0.45 and 0.54 for predicting no change"}}, "known_limit": "Against measurements of liquid metals on crystals with a gap, this method's works of separation did worse than predicting no change. They are those of ideal, clean faces, and can be many times the measured ones, above all on diamond, SiC and nitrides.", "warnings": ["Nothing tests how far the two crystals would react in time, or whether this interface could be grown. Other faces, endings or oxygen contents can give very different values."], "caution": "Some of these results are doubtful; see the notes after them.", "substrate": {"formula": "As2S3", "space_group": "P2_1/c", "lattice_lengths_A": [4.258, 9.609, 12.206], "face": "(010)", "cells_in_the_ending": 1, "outer_planes_before_relaxing": "S₂, As₂S at 0.9 Å, As₂S at 2.0 Å, S₂ at 2.7 Å", "on_the_relaxed_bare_face": "each element's outermost atom lies at a depth of 0.0 Å for S and 0.7 Å for As", "hse06_gap_eV": 2.7, "r2scan_rvv10_gap_without_spin_orbit_coupling_eV": 2.06, "spin_orbit_coupling_included": true, "bare_ionisation_energy_eV": 6.29, "bare_electron_affinity_eV": 3.59}, "film": {"formula": "NbN", "space_group": "P-6m2", "lattice_lengths_A": [2.948, 2.948, 2.873], "face": "(10-11)", "cells_in_the_ending": 1, "outer_planes_before_relaxing": "Nb, N at 0.3 Å, Nb at 1.9 Å, N at 2.2 Å", "on_the_relaxed_bare_face": "each element's outermost atom lies at a depth of 0.0 Å for Nb and 0.3 Å for N", "note": "The lattice lengths are the unstrained crystal's, and the bare levels the strained film's.", "bare_work_function_eV": 3.32}, "fit": "4 cells of NbN(10-11) on 1 of As₂S₃(010), with [11-2-3] along [100], in 48.8 Å² and 96 atoms; the film is strained by +4.2% and +3.4% in the plane and −1.9% along its normal", "values": {"electron_barrier_eV": 1.98, "hole_barrier_eV": 0.72, "work_of_separation_J_per_m2": 2.87, "shortest_distance_across_A": 2.42, "interface_dipole_eV": -2.24}, "standard_errors": {}, "definitions": {"electron_barrier_eV": "The substrate's conduction edge less the Fermi level.", "hole_barrier_eV": "The Fermi level less the substrate's valence edge.", "work_of_separation_J_per_m2": "The energy to part the interface into two relaxed slabs, with the film still strained.", "shortest_distance_across_A": "The shortest distance between an atom of the substrate and one of the film.", "interface_dipole_eV": "How far joining raises the film's levels against the substrate's, from where a common vacuum level puts them."}, "search": ["the learned potential PET-MAD, with D3's dispersion, relaxed 32 placings, and has a work of separation of 2.87 J/m² for this one", "As₂S₃ ends, before relaxing and in one cell of its face, in S₂, As₂S at 0.9 Å, As₂S at 2.0 Å, S₂ at 2.7 Å", "NbN ends, before relaxing and in one cell of its face, in Nb, N at 0.3 Å, Nb at 1.9 Å, N at 2.2 Å"], "other_endings": [], "bonding": "shortest distance across 2.42 Å (Nb–S, the film's atom first); contacts within 1.17 times their covalent radii and 0.7 Å of both atoms' shortest: Nb–S 12.3 per nm² at 2.42–2.47 Å, Nb–As 4.1 per nm² at 2.58–2.66 Å", "structure": {"cell_A": [[4.258, 0.0, 0.0], [-0.088, 11.472, 0.0], [0.0, 0.0, 44.8]], "symbols": "S S As As S S As As S S S S As As S S As As S S S S As As S S As As S S S S As As S S As As S S N Nb N Nb N Nb N Nb N Nb N Nb N Nb N Nb N Nb N Nb N Nb N Nb N Nb N Nb N Nb N Nb N Nb N Nb N Nb N Nb N Nb N Nb N Nb N Nb N Nb N Nb N Nb N Nb", "substrate_atoms": 40, "positions_from_the_learned_potential_A": [[0.11, 9.72, 6.89], [0.16, 4.65, 6.99], [1.6, 11.31, 7.57], [1.66, 3.08, 7.67], [2.47, 7.18, 7.89], [0.38, 1.44, 8.61], [3.75, 8.82, 8.87], [3.77, 5.61, 8.93], [2.23, 10.38, 9.52], [2.28, 4.01, 9.64], [2.02, 7.48, 11.7], [2.08, 1.14, 11.88], [0.55, 5.89, 12.43], [0.57, 2.69, 12.55], [3.93, 10.07, 12.7], [1.84, 4.33, 13.53], [2.65, 8.43, 13.68], [2.72, 0.15, 13.8], [4.16, 6.88, 14.35], [4.2, 1.75, 14.53], [-0.03, 9.72, 16.5], [0.0, 4.6, 16.68], [1.45, 11.32, 17.23], [1.51, 3.04, 17.36], [2.33, 7.14, 17.5], [0.24, 1.4, 18.34], [3.6, 8.78, 18.48], [3.62, 5.58, 18.6], [2.09, 10.33, 19.15], [2.14, 3.99, 19.33], [2.77, 6.8, 21.33], [3.3, 1.93, 21.68], [1.28, 5.8, 22.44], [1.87, 3.09, 23.0], [0.3, 10.03, 22.32], [3.36, 3.71, 24.63], [4.01, 9.05, 24.36], [3.11, 0.06, 23.05], [2.09, 6.52, 24.6], [0.27, 0.81, 24.7], [0.54, 0.97, 37.91], [1.31, 2.9, 37.64], [2.45, 1.7, 36.12], [0.33, 0.88, 35.81], [0.27, 2.5, 34.23], [2.38, 1.68, 33.92], [2.33, 3.3, 32.37], [0.2, 2.48, 32.04], [1.22, 1.23, 30.5], [2.27, 3.28, 30.17], [3.29, 2.03, 28.62], [1.18, 1.21, 28.27], [1.11, 2.83, 26.84], [2.13, 4.89, 26.4], [1.54, 9.57, 37.91], [2.4, 0.04, 37.64], [3.45, 10.31, 36.12], [1.33, 9.49, 35.81], [1.27, 11.11, 34.23], [3.38, 10.28, 33.92], [3.41, 0.43, 32.37], [1.2, 11.08, 32.04], [2.21, 9.83, 30.5], [3.36, 0.4, 30.17], [0.02, 10.62, 28.64], [2.14, 9.81, 28.27], [2.11, 11.41, 26.84], [3.25, 2.01, 26.41], [2.63, 6.71, 37.91], [3.4, 8.64, 37.64], [0.27, 7.44, 36.12], [2.41, 6.62, 35.81], [2.35, 8.24, 34.23], [0.21, 7.41, 33.92], [0.15, 9.04, 32.37], [2.28, 8.21, 32.04], [3.3, 6.97, 30.5], [0.09, 9.01, 30.17], [1.09, 7.75, 28.62], [3.24, 6.94, 28.28], [3.14, 8.55, 26.83], [-0.05, 10.61, 26.42], [3.71, 3.84, 37.91], [0.23, 5.77, 37.64], [1.36, 4.57, 36.12], [3.5, 3.75, 35.81], [3.44, 5.37, 34.23], [1.29, 4.55, 33.92], [1.24, 6.17, 32.37], [3.37, 5.35, 32.04], [0.13, 4.1, 30.5], [1.17, 6.15, 30.17], [2.19, 4.9, 28.62], [0.08, 4.07, 28.28], [0.0, 5.7, 26.85], [1.01, 7.73, 26.38]], "relaxed_positions_A": [[0.11, 9.72, 6.89], [0.16, 4.65, 6.99], [1.6, 11.31, 7.57], [1.66, 3.08, 7.67], [2.47, 7.18, 7.89], [0.38, 1.44, 8.61], [3.75, 8.82, 8.87], [3.77, 5.61, 8.93], [2.23, 10.38, 9.52], [2.28, 4.01, 9.64], [2.02, 7.48, 11.7], [2.08, 1.14, 11.88], [0.55, 5.89, 12.43], [0.57, 2.69, 12.55], [3.93, 10.07, 12.7], [1.84, 4.33, 13.53], [2.65, 8.43, 13.68], [2.72, 0.15, 13.8], [4.16, 6.88, 14.35], [4.2, 1.75, 14.53], [-0.03, 9.72, 16.5], [0.0, 4.6, 16.68], [1.45, 11.32, 17.23], [1.51, 3.04, 17.36], [2.33, 7.14, 17.5], [0.24, 1.4, 18.34], [3.6, 8.78, 18.48], [3.62, 5.58, 18.6], [2.09, 10.33, 19.15], [2.14, 3.99, 19.33], [2.76, 6.9, 21.33], [3.33, 1.92, 21.66], [1.29, 5.83, 22.34], [1.89, 3.1, 22.92], [0.33, 9.95, 22.34], [3.35, 3.71, 24.62], [4.1, 9.06, 24.39], [3.17, 0.04, 23.03], [1.99, 6.47, 24.59], [0.32, 0.83, 24.7], [0.52, 0.97, 37.89], [1.29, 2.9, 37.62], [2.42, 1.7, 36.1], [0.3, 0.88, 35.8], [0.24, 2.5, 34.21], [2.35, 1.68, 33.9], [2.3, 3.3, 32.35], [0.17, 2.48, 32.03], [1.21, 1.23, 30.48], [2.25, 3.28, 30.16], [3.28, 2.03, 28.61], [1.17, 1.23, 28.28], [1.1, 2.84, 26.86], [2.13, 4.89, 26.41], [1.51, 9.57, 37.89], [2.37, 0.03, 37.62], [3.42, 10.31, 36.1], [1.3, 9.49, 35.8], [1.24, 11.11, 34.21], [3.35, 10.28, 33.9], [3.39, 0.43, 32.35], [1.17, 11.08, 32.03], [2.2, 9.83, 30.48], [3.34, 0.41, 30.16], [0.0, 10.62, 28.63], [2.14, 9.81, 28.27], [2.1, 11.42, 26.87], [3.26, 2.02, 26.41], [2.6, 6.7, 37.89], [3.37, 8.64, 37.62], [0.25, 7.44, 36.1], [2.39, 6.62, 35.8], [2.33, 8.24, 34.21], [0.18, 7.41, 33.9], [0.13, 9.04, 32.35], [2.26, 8.21, 32.03], [3.28, 6.97, 30.48], [0.06, 9.01, 30.16], [1.06, 7.75, 28.61], [3.22, 6.94, 28.27], [3.12, 8.54, 26.87], [-0.07, 10.62, 26.44], [3.69, 3.84, 37.89], [0.2, 5.77, 37.62], [1.34, 4.57, 36.1], [3.47, 3.75, 35.8], [3.41, 5.37, 34.21], [1.27, 4.54, 33.9], [1.22, 6.17, 32.35], [3.34, 5.35, 32.03], [0.12, 4.1, 30.48], [1.15, 6.15, 30.16], [2.16, 4.9, 28.61], [0.07, 4.08, 28.28], [-0.04, 5.69, 26.88], [0.98, 7.73, 26.4]], "largest_force_eV_per_A": 0.074}, "notes_on_the_results": {"warnings": ["The joined cell has rearranged, moving an atom of S in As₂S₃ by 2.2 Å, and another search could end elsewhere.", "The crystals have begun to react or mix, and the values include that. These atoms have lost at least half of their shortest bonds to their own crystal, and are bonded to the other: 3 S of As₂S₃ (from As to Nb) and 1 As of As₂S₃ (from S to Nb)."]}, "run_times": ["structure search with the learned potential PET-MAD and D3 (96 atoms): 237 s on 16 vCPUs (AMD EPYC).", "r²SCAN+rVV10 potentials and edges of a bulk crystal in our DFT code (20 atoms): 8 s on 16 vCPUs (AMD EPYC).", "HSE06 band edges of a bulk crystal in our DFT code (20 atoms): 20 s on 16 vCPUs (AMD EPYC).", "r²SCAN+rVV10 relaxation of a slab in our DFT code, 3 runs (40 to 96 atoms): 36 to 215 s each on 16 vCPUs (AMD EPYC, Intel Xeon).", "r²SCAN+rVV10 single point of a slab in our DFT code, 3 runs (40 to 96 atoms): 60 to 143 s each on 16 vCPUs (AMD EPYC)."]}